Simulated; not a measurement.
{"material": "P6₃/mmc Ru(0001) on P4₂/mnm GeO₂(100)", "family": "metals on semiconductors and insulators", "design": {"substrate": "GeO2", "film": "Ru", "fit": 1}, "method": "One abrupt interface between two stoichiometric slabs in vacuum, at 0 K, with the film strained to the substrate. Each crystal was relaxed beforehand in r²SCAN+rVV10 in VASP. The learned potential PET-MAD ranked its faces and endings, and with D3 chose the arrangement, and but for a ferromagnet set the film's thinning and inner displacements and each slab's far face, which DFT holds as they are. r²SCAN+rVV10 in our DFT code (PAW, 480 eV, dipole correction) relaxed up to 6 Å on each side of the interface, and the same atoms of each slab alone, for up to three pairs of endings. The values are those of the pair with the highest work of separation less what its two cuts cost in the potential. Band edges are those of the unstrained bulk crystals in HSE06, plus any spin–orbit shift from r²SCAN in VASP, lined up by the atoms' potentials in each slab's middle, and followed to the interface along any field there.", "check_against_measurements": {"summary": "The barriers were compared with published measurements on 249 pairs, whatever face was measured and with a pair's two barriers related by its measured gap, and were 0.45 eV off for electrons and 0.53 for holes (root mean square), with the largest misses on wide gaps. Their differences between two substrates under one metal beat predicting none, though for electrons only narrowly without the gaps of over 5 eV, but those between two metals on one substrate didn't: they were 0.44 eV off against 0.38, though 70% of those measured at 0.2 eV or more had the right sign. The works were compared with those of 62 pairs, mostly from liquid drops on ceramics or glass and then raised by 28% (the median by which the solid metals' calculated surface energies exceed their liquids' measured surface tensions), and were 0.76 J/m² too high on average, most of all on nitrides, SiC and diamond, and their differences were worse than predicting none (1.04 against 0.54 J/m²). The dipole is unchecked. Where two metals' barriers were calculated to differ by 0.65 eV or more, the measured difference was typically a third of that, so a ranking of metals is the calculation's, and may not hold in real contacts. The 25 electron barriers that were calculated at 0.6 eV or less, with 1.5 eV or more for holes, were 0.5 eV too low on average. About a fifth of the library was added after this comparison: most of its magnets, ordered alloys and semimetals, every crystal of over 24 atoms, and those with Pr, Nd or a noble gas. Eleven electron barriers with those metals, seven of them Cr's, were then 0.77 eV off, or 0.43 without Cr on BN, which was 2.2 eV too low. Three more were stopped unfinished.", "properties": {"electron barrier": {"bar": "missed, with an error in a change of substrate of 0.63 eV, against a bar of 0.40 and 1.31 for predicting no change", "least_change_taken_as_resolved": "0.65 eV"}, "hole barrier": {"bar": "missed, with an error in a change of substrate of 0.80 eV, against a bar of 0.40 and 1.71 for predicting no change", "least_change_taken_as_resolved": "0.8 eV"}}, "failed": {"a barrier's change between two metals on one substrate": "an error of 0.44 eV, against a bar of 0.40 and 0.38 for predicting no change", "work of separation": "an error in a change of 1.04 J/m², against a bar of 0.45 and 0.54 for predicting no change"}}, "warnings": ["Nothing tests whether the two crystals would react, or whether this interface could be grown. Other faces, endings or oxygen contents can give very different values."], "caution": "Some of these results are doubtful; see the notes after them.", "substrate": {"formula": "GeO2", "space_group": "P4_2/mnm", "lattice_lengths_A": [4.4, 4.4, 2.875], "face": "(100)", "cells_in_the_ending": 1, "outer_planes_before_relaxing": "O, Ge at 0.9 Å, O at 1.7 Å, O at 2.2 Å", "hse06_gap_eV": 3.75, "spin_orbit_coupling_included": true, "bare_ionisation_energy_eV": 9.59, "bare_electron_affinity_eV": 5.84}, "film": {"formula": "Ru", "space_group": "P6_3/mmc", "lattice_lengths_A": [2.699, 2.699, 4.267], "face": "(0001)", "cells_in_the_ending": 1, "outer_planes_before_relaxing": "Ru, Ru at 2.1 Å", "bare_work_function_eV": 5.12}, "fit": "10 cells of Ru(0001) on 5 of GeO₂(100), with [14-50] along [012], in 63.2 Å² and 180 atoms; the film is strained by +1.4% and −1.1% in the plane and +0.1% along its normal", "values": {"electron_barrier_eV": 0.36, "hole_barrier_eV": 3.39, "work_of_separation_J_per_m2": 1.54, "shortest_distance_across_A": 2.05, "interface_dipole_eV": -1.08}, "standard_errors": {}, "definitions": {"electron_barrier_eV": "The substrate's conduction edge less the Fermi level.", "hole_barrier_eV": "The Fermi level less the substrate's valence edge.", "work_of_separation_J_per_m2": "The energy to part the interface into two relaxed slabs, with the film still strained.", "shortest_distance_across_A": "The shortest distance between an atom of the substrate and one of the film.", "interface_dipole_eV": "How far joining raises the film's levels against the substrate's, from where a common vacuum level puts them."}, "search": ["the learned potential PET-MAD, with D3's dispersion, relaxed 32 placings, and has a work of separation of 1.31 J/m² for this one", "GeO₂ ends, before relaxing and in one cell of its face, in O, Ge at 0.9 Å, O at 1.7 Å, O at 2.2 Å", "Ru ends, before relaxing and in one cell of its face, in Ru, Ru at 2.1 Å"], "other_endings": [], "bonding": "shortest distance across 2.05 Å (Ru–O, the film's atom first); contacts within 1.17 times their covalent radii and 0.7 Å of both atoms' shortest: Ru–O 12.6 per nm² at 2.05–2.33 Å, Ru–Ge 3.2 per nm² at 2.48–2.64 Å", "structure": {"cell_A": [[-5.751, 4.4, 0.0], [-2.875, -8.799, 0.0], [0.0, 0.0, 43.2]], "symbols": "O Ge O O Ge O O Ge O O Ge O O Ge O O Ge O O Ge O O Ge O O Ge O O Ge O O Ge O O Ge O O Ge O O Ge O O Ge O O Ge O O Ge O O Ge O O Ge O O Ge O O Ge O O Ge O O Ge O O Ge O O Ge O O Ge O O Ge O O Ge O O Ge O O Ge O O Ge O O Ge O O Ge O O Ge O O Ge O O Ge O O Ge O O Ge O O Ge O O Ge O Ru Ru Ru Ru Ru Ru Ru Ru Ru Ru Ru Ru Ru Ru Ru Ru Ru Ru Ru Ru Ru Ru Ru Ru Ru Ru Ru Ru Ru Ru Ru Ru Ru Ru Ru Ru Ru Ru Ru Ru Ru Ru Ru Ru Ru Ru Ru Ru Ru Ru Ru Ru Ru Ru Ru Ru Ru Ru Ru Ru", "substrate_atoms": 120, "positions_from_the_learned_potential_A": [[-5.75, -2.8, 6.69], [-4.31, -2.27, 7.66], [-5.75, -1.2, 8.43], [-4.31, -3.48, 9.05], [-5.75, -4.4, 9.86], [-4.31, -0.85, 10.71], [-5.75, -3.05, 11.21], [-4.31, -2.2, 12.06], [-5.75, -1.34, 12.92], [-4.31, -3.54, 13.41], [-5.75, -4.4, 14.26], [-4.31, -0.86, 15.12], [-5.75, -3.06, 15.61], [-4.31, -2.2, 16.46], [-5.75, -1.34, 17.32], [-4.31, -3.54, 17.81], [-5.75, -4.4, 18.66], [-4.31, -0.83, 19.55], [-5.76, -3.04, 20.07], [-4.32, -2.15, 20.88], [-5.8, -1.27, 21.73], [-4.35, -3.33, 22.34], [-5.69, -4.43, 22.91], [-5.09, -0.41, 24.5], [-5.75, 1.6, 6.69], [-4.31, 2.12, 7.66], [-5.75, 3.2, 8.43], [-4.31, 0.92, 9.05], [-5.75, 0.0, 9.86], [-7.19, -5.25, 10.71], [-5.75, 1.34, 11.21], [-4.31, 2.2, 12.06], [-5.75, 3.06, 12.92], [-4.31, 0.86, 13.41], [-5.75, -0.0, 14.26], [-7.19, -5.26, 15.12], [-5.75, 1.34, 15.61], [-4.31, 2.2, 16.46], [-5.75, 3.06, 17.32], [-4.31, 0.86, 17.81], [-5.75, -0.0, 18.66], [-7.16, -5.29, 19.52], [-5.77, 1.31, 20.07], [-4.3, 2.13, 20.85], [-5.68, 3.13, 21.63], [-4.38, 0.92, 22.39], [-5.95, -0.0, 22.96], [-7.07, -4.9, 24.09], [-2.88, -2.8, 6.69], [-1.44, -2.27, 7.66], [-2.88, -1.2, 8.43], [-1.44, -3.48, 9.05], [-2.88, -4.4, 9.86], [-1.44, -0.85, 10.71], [-2.88, -3.05, 11.21], [-1.44, -2.2, 12.06], [-2.88, -1.34, 12.92], [-1.44, -3.54, 13.41], [-2.88, -4.4, 14.26], [-1.44, -0.86, 15.12], [-2.88, -3.06, 15.61], [-1.44, -2.2, 16.46], [-2.88, -1.34, 17.32], [-1.44, -3.54, 17.81], [-2.88, -4.4, 18.66], [-1.45, -0.87, 19.53], [-2.89, -3.03, 20.08], [-1.46, -2.15, 20.88], [-2.88, -1.24, 21.82], [-1.47, -3.28, 22.36], [-2.95, -3.68, 23.69], [-1.03, -0.92, 23.97], [-2.88, 1.6, 6.69], [-4.31, -6.67, 7.66], [-5.75, -5.6, 8.43], [-1.44, 0.92, 9.05], [-2.88, 0.0, 9.86], [-4.31, -5.25, 10.71], [-2.88, 1.34, 11.21], [-4.31, -6.6, 12.06], [-5.75, -5.74, 12.92], [-1.44, 0.86, 13.41], [-2.88, -0.0, 14.26], [-4.31, -5.26, 15.12], [-2.88, 1.34, 15.61], [-4.31, -6.6, 16.46], [-5.75, -5.74, 17.32], [-1.44, 0.86, 17.81], [-2.88, -0.0, 18.66], [-4.32, -5.25, 19.52], [-2.84, 1.3, 20.1], [-4.25, -6.57, 20.87], [-5.74, -5.77, 21.74], [-1.36, 0.96, 22.4], [-2.76, 0.05, 23.26], [-4.43, -4.95, 24.07], [-2.88, -7.2, 6.69], [-7.19, -2.27, 7.66], [-2.88, -5.6, 8.43], [-7.19, -3.48, 9.05], [-2.88, -8.8, 9.86], [-7.19, -0.85, 10.71], [-2.88, -7.45, 11.21], [-7.19, -2.2, 12.06], [-2.88, -5.74, 12.92], [-7.19, -3.54, 13.41], [0.0, 0.0, 14.26], [-7.19, -0.86, 15.12], [-2.88, -7.46, 15.61], [-7.19, -2.2, 16.46], [-2.88, -5.74, 17.32], [-7.19, -3.54, 17.81], [0.0, 0.0, 18.66], [-7.19, -0.85, 19.5], [-2.88, -7.53, 20.02], [-7.25, -2.14, 20.84], [-2.88, -5.73, 21.65], [-7.14, -3.43, 22.27], [-8.52, -4.45, 22.94], [-1.75, -5.08, 23.92], [-5.29, -5.96, 36.51], [-3.95, 2.56, 34.46], [-5.3, -5.96, 32.31], [-3.96, 2.56, 30.19], [-5.31, -5.96, 28.06], [-3.97, 2.62, 25.98], [-5.01, 3.72, 36.51], [-0.79, -0.96, 34.46], [-5.01, 3.72, 32.31], [-0.8, -0.94, 30.19], [-5.03, 3.73, 28.04], [-0.84, -0.96, 25.98], [-5.87, -3.32, 36.51], [-7.41, -3.6, 34.46], [-5.87, -3.32, 32.31], [-7.42, -3.59, 30.21], [-5.88, -3.32, 28.06], [-7.38, -3.64, 25.98], [-3.86, -1.56, 36.51], [-5.39, -1.84, 34.46], [-3.86, -1.56, 32.31], [-5.38, -1.84, 30.19], [-3.84, -1.54, 28.04], [-5.4, -1.82, 26.04], [-1.84, 0.2, 36.51], [-3.38, -0.08, 34.46], [-1.85, 0.2, 32.31], [-3.38, -0.07, 30.18], [-1.88, 0.21, 27.99], [-3.39, -0.03, 25.71], [-2.71, -6.84, 36.51], [-4.24, -7.12, 34.46], [-2.71, -6.84, 32.31], [-4.25, -7.12, 30.19], [-2.7, -6.84, 28.02], [-4.26, -7.09, 25.99], [-6.44, -0.68, 36.51], [-2.23, -5.36, 34.46], [-6.45, -0.68, 32.31], [-2.23, -5.36, 30.2], [-6.46, -0.68, 28.08], [-2.15, -5.36, 25.98], [-4.43, 1.08, 36.51], [-5.97, 0.8, 34.46], [-4.43, 1.08, 32.31], [-5.96, 0.81, 30.19], [-4.4, 1.09, 28.03], [-5.95, 0.81, 26.06], [-3.28, -4.2, 36.51], [-4.82, -4.48, 34.46], [-3.28, -4.2, 32.31], [-4.81, -4.48, 30.19], [-3.26, -4.19, 28.05], [-4.77, -4.5, 26.05], [-1.27, -2.44, 36.51], [-2.8, -2.72, 34.46], [-1.27, -2.44, 32.31], [-2.81, -2.71, 30.2], [-1.3, -2.4, 28.06], [-2.8, -2.73, 25.97]], "relaxed_positions_A": [[-5.75, -2.8, 6.69], [-4.31, -2.27, 7.66], [-5.75, -1.2, 8.43], [-4.31, -3.48, 9.05], [-5.75, -4.4, 9.86], [-4.31, -0.85, 10.71], [-5.75, -3.05, 11.21], [-4.31, -2.2, 12.06], [-5.75, -1.34, 12.92], [-4.31, -3.54, 13.41], [-5.75, -4.4, 14.26], [-4.31, -0.86, 15.12], [-5.75, -3.06, 15.61], [-4.31, -2.2, 16.46], [-5.75, -1.34, 17.32], [-4.31, -3.54, 17.81], [-5.75, -4.4, 18.66], [-4.31, -0.84, 19.53], [-5.75, -3.05, 20.05], [-4.31, -2.15, 20.88], [-5.79, -1.27, 21.69], [-4.34, -3.33, 22.34], [-5.68, -4.45, 22.92], [-5.04, -0.47, 24.42], [-5.75, 1.6, 6.69], [-4.31, 2.12, 7.66], [-5.75, 3.2, 8.43], [-4.31, 0.92, 9.05], [-5.75, 0.0, 9.86], [-7.19, -5.25, 10.71], [-5.75, 1.34, 11.21], [-4.31, 2.2, 12.06], [-5.75, 3.06, 12.92], [-4.31, 0.86, 13.41], [-5.75, 0.0, 14.26], [-7.19, -5.26, 15.12], [-5.75, 1.34, 15.61], [-4.31, 2.2, 16.46], [-5.75, 3.06, 17.32], [-4.31, 0.86, 17.81], [-5.75, 0.0, 18.66], [-7.17, -5.3, 19.5], [-5.77, 1.31, 20.04], [-4.3, 2.11, 20.86], [-5.68, 3.13, 21.6], [-4.41, 0.93, 22.35], [-5.95, -0.01, 22.94], [-7.05, -4.96, 24.06], [-2.88, -2.8, 6.69], [-1.44, -2.27, 7.66], [-2.88, -1.2, 8.43], [-1.44, -3.48, 9.05], [-2.88, -4.4, 9.86], [-1.44, -0.85, 10.71], [-2.88, -3.05, 11.21], [-1.44, -2.2, 12.06], [-2.88, -1.34, 12.92], [-1.44, -3.54, 13.41], [-2.88, -4.4, 14.26], [-1.44, -0.86, 15.12], [-2.88, -3.06, 15.61], [-1.44, -2.2, 16.46], [-2.88, -1.34, 17.32], [-1.44, -3.54, 17.81], [-2.88, -4.4, 18.66], [-1.45, -0.87, 19.51], [-2.88, -3.04, 20.05], [-1.46, -2.15, 20.88], [-2.88, -1.24, 21.78], [-1.47, -3.29, 22.35], [-2.95, -3.72, 23.69], [-1.04, -0.9, 23.96], [-2.88, 1.6, 6.69], [-4.31, -6.67, 7.66], [-5.75, -5.6, 8.43], [-1.44, 0.92, 9.05], [-2.88, 0.0, 9.86], [-4.31, -5.25, 10.71], [-2.88, 1.34, 11.21], [-4.31, -6.6, 12.06], [-5.75, -5.74, 12.92], [-1.44, 0.86, 13.41], [-2.88, 0.0, 14.26], [-4.31, -5.26, 15.12], [-2.88, 1.34, 15.61], [-4.31, -6.6, 16.46], [-5.75, -5.74, 17.32], [-1.44, 0.86, 17.81], [-2.88, 0.0, 18.66], [-4.32, -5.26, 19.5], [-2.83, 1.3, 20.07], [-4.24, -6.58, 20.88], [-5.74, -5.77, 21.71], [-1.35, 0.96, 22.37], [-2.75, 0.04, 23.28], [-4.4, -5.0, 24.05], [-2.88, -7.2, 6.69], [-7.19, -2.27, 7.66], [-2.88, -5.6, 8.43], [-7.19, -3.48, 9.05], [-2.88, -8.8, 9.86], [-7.19, -0.85, 10.71], [-2.88, -7.45, 11.21], [-7.19, -2.2, 12.06], [-2.88, -5.74, 12.92], [-7.19, -3.54, 13.41], [0.0, 0.0, 14.26], [-7.19, -0.86, 15.12], [-2.88, -7.46, 15.61], [-7.19, -2.2, 16.46], [-2.88, -5.74, 17.32], [-7.19, -3.54, 17.81], [0.0, 0.0, 18.66], [-7.19, -0.86, 19.47], [-2.87, -7.53, 20.01], [-7.24, -2.15, 20.84], [-2.87, -5.72, 21.62], [-7.13, -3.44, 22.26], [-8.51, -4.45, 22.93], [-1.74, -5.11, 23.89], [-5.24, -5.98, 36.47], [-3.9, 2.54, 34.42], [-5.24, -5.98, 32.27], [-3.9, 2.53, 30.14], [-5.25, -5.99, 28.0], [-3.93, 2.59, 25.95], [-4.95, 3.7, 36.47], [-0.74, -0.98, 34.42], [-4.95, 3.7, 32.27], [-0.74, -0.98, 30.15], [-4.95, 3.7, 28.01], [-0.78, -0.98, 25.99], [-5.81, -3.34, 36.47], [-7.35, -3.62, 34.42], [-5.82, -3.34, 32.27], [-7.36, -3.63, 30.15], [-5.82, -3.32, 28.03], [-7.32, -3.66, 25.97], [-3.8, -1.58, 36.47], [-5.34, -1.86, 34.42], [-3.8, -1.58, 32.27], [-5.32, -1.87, 30.14], [-3.79, -1.57, 28.0], [-5.34, -1.82, 26.01], [-1.79, 0.18, 36.47], [-3.32, -0.1, 34.42], [-1.79, 0.18, 32.27], [-3.32, -0.11, 30.12], [-1.8, 0.2, 27.97], [-3.32, -0.06, 25.86], [-2.65, -6.86, 36.47], [-4.19, -7.14, 34.42], [-2.65, -6.86, 32.27], [-4.18, -7.15, 30.14], [-2.65, -6.86, 27.97], [-4.22, -7.11, 25.97], [-6.39, -0.7, 36.47], [-2.17, -5.38, 34.42], [-6.39, -0.7, 32.27], [-2.18, -5.4, 30.14], [-6.39, -0.71, 28.04], [-2.1, -5.4, 25.96], [-4.38, 1.06, 36.47], [-5.91, 0.78, 34.42], [-4.38, 1.06, 32.27], [-5.91, 0.78, 30.14], [-4.36, 1.08, 28.0], [-5.89, 0.75, 26.04], [-3.23, -4.22, 36.47], [-4.76, -4.5, 34.42], [-3.23, -4.22, 32.27], [-4.75, -4.5, 30.14], [-3.2, -4.21, 28.01], [-4.73, -4.51, 26.05], [-1.21, -2.46, 36.47], [-2.75, -2.74, 34.42], [-1.22, -2.46, 32.27], [-2.75, -2.75, 30.15], [-1.22, -2.44, 28.03], [-2.73, -2.76, 25.96]], "largest_force_eV_per_A": 0.111}, "notes_on_the_results": {"known_limit": "The crystals have begun to react or mix, which the values include, where atoms have lost at least half of their shortest bonds to their own crystal and are bonded to the other: 1 O of GeO₂ (from Ge to Ru). Against measurements of liquid metals on crystals with a gap, this method's works of separation did worse than predicting no change. They are those of ideal, clean faces, and can be many times the measured ones, above all on diamond, SiC and nitrides."}, "run_times": ["structure search with the learned potential PET-MAD and D3 (180 atoms): 1,375 s on 16 vCPUs (AMD EPYC).", "r²SCAN+rVV10 potentials and edges of a bulk crystal in our DFT code (6 atoms): 4 s on 16 vCPUs (AMD EPYC).", "HSE06 band edges of a bulk crystal in our DFT code (6 atoms): 5 s on 16 vCPUs (AMD EPYC).", "r²SCAN+rVV10 relaxation of a slab in our DFT code, 3 runs (60 to 180 atoms): 79 to 801 s each on 16 vCPUs (AMD EPYC, Intel Xeon).", "r²SCAN+rVV10 single point of a slab in our DFT code (180 atoms): 237 s on 60 vCPUs (AMD EPYC).", "r²SCAN+rVV10 single point of a slab in our DFT code, 2 runs (60 to 120 atoms): 38 to 165 s each on 16 vCPUs (AMD EPYC, Intel Xeon)."]}